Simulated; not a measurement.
{"formula": "Sc7Ru2Se2", "space_group": "Imm2", "property": "Bader charges", "method": {"name": "r²SCAN, with Bader's analysis of the density", "program": "our DFT code", "known_error": "In our tests on over 100 crystals, our DFT code's and VASP's mean charges of an element differed by 0.01 e in the median, and by about 0.3 e at most, in perchlorates, where our DFT code's match a calculation with all the electrons."}, "notes": ["Sites are numbered by element in the order of the structure's list, and are given only where an element's atoms differ by 0.05 e or more.", "A Bader charge is not an oxidation state: in a salt it's usually smaller, and in an alloy it also counts how the atoms share the space.", "Our own script averages the atoms' charges, and gives any maximum of the density on a bond between two like atoms of a non-metal or metalloid to those atoms.", "Electrons between the atoms, as in an electride, count as an atom's unless the density has a maximum there."], "caution": "The crystal's structure or ground state is in some doubt; see the notes after the results.", "structure": {"cell": {"a": 3.678, "b": 14.144, "c": 8.525}, "sites": [["Sc", "2a", 0, 0, 0], ["Sc", "4d", 0, 0.1257, 0.4147], ["Sc", "4d", 0, 0.3173, 0.6313], ["Sc", "4d", 0, 0.3584, 0.2571], ["Ru", "4d", 0, 0.2367, 0.937], ["Se", "2a", 0, 0, 0.6622], ["Se", "2b", 0, 0.5, 0.7566]], "relaxed_in": "r²SCAN", "starting_structure": "a guess, made by putting other elements into another crystal's structure, and relaxing or resizing it with learned potentials"}, "values": {"mean_charges_e": {"Sc": 1.35, "Ru": -3.08, "Se": -1.63}, "charges_of_unlike_sites_e": {"Sc1": 1.12, "Sc2": 1.44, "Sc3": 1.3, "Sc4": 1.41, "Se1": -1.59, "Se2": -1.66}, "mean_basin_volumes_Å3": {"Sc": 13.1, "Ru": 35.5, "Se": 29.4}}, "ground_state": {"method": "r²SCAN", "program": "our DFT code", "energy_above_hull_meV_per_atom": 14, "magnetic_order": "ferromagnetic", "kind_of_order_is_decided_in_this_method": false}, "notes_on_the_results": {"notes": ["The remaining notes are on the crystal's structure and ground state.", "The magnetic order is undecided, since no order with opposed spins was tried. DFT often gives a metal weak moments that the real one lacks, so this one's may not be real."]}, "run_times": {"this_property": ["Our DFT code, r²SCAN single point with Bader charges (11 atoms, 432 k-points, spin-polarised): 69 s on 16 vCPUs (AMD EPYC)."]}}